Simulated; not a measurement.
{"title": "Diffusion of Zn through ZrC, as an interstitial", "series": ["Guests in ZrC, between the sites", "Zn in conducting carbides, between the sites"], "method": "Plane-wave PAW DFT in our DFT code, in a neutral periodic cell of the ideal crystal, of fixed size, at 0 K, with no zero-point energy or spin–orbit coupling. The learned potential PET-OMat-S 1.0 proposed starting structures, and gives none of the values. r²SCAN relaxed them with quicker settings: a 2×2×2 k-mesh, a smearing of 0.2 eV, coarser grids, larger cores for a host's late metals, and plane waves that fade out around 390 eV. r²SCAN's energies are single points at those structures, on a 5×5×5 mesh (interpolated from a coarser one) with that cutoff at 390 eV and a search for lower electronic and magnetic states, and are extrapolated from a smearing of 0.1 eV to none. PBEsol, RPBE and optB86b-vdW gave single points on the coarse mesh, with spin only where r²SCAN has moments and with those structures stretched to each one's own lattice, and take r²SCAN's correction for the mesh.", "search": "The potential found 6 forms and tried 47 paths between them. r²SCAN then made 11 relaxations, screened the saddles that could matter by single points, and made 1 climbing-image elastic band, from bent starts. No saddle's vibrations were calculated. The search lets the guest push out a host atom that stays near, but adds no other defect to the ideal crystal. This is diffusion through the perfect lattice, while in a real film grain boundaries are often much faster.", "definitions": "The migration barrier is the highest saddle of the lowest path found on which the guest can travel without end, over the defect's lowest form. The highest saddle over the guest's own element is the solution energy plus the barrier. The guest comes from hexagonal close-packed Zn. The host's formation energy takes its carbon from diamond. A relaxation volume is by how much the defect would swell a free crystal, and directions are on the conventional cell's three axes.", "known_errors": "Interstitials' barriers in compounds haven't been checked against measurements. In tests, a final mesh 1.6 times as dense moved 9 barriers by 0.01 eV on average (0.4% of their size, and 0.03 eV at most), and 21 vacancies' formation energies by 0.03 eV on average (1.4% of their size, and 0.13 eV at most). Cells of twice the size moved 14 barriers by 0.09 eV on average (3.0% of their size, and 0.39 eV at most), and 12 vacancies' formation energies by 0.07 eV on average (2.3% of their size, and 0.29 eV at most). VASP in our DFT code's place moved 7 barriers by 0.01 eV on average (0.3% of their size, and 0.02 eV at most), and 4 vacancies' formation energies by 0.01 eV on average (0.3% of their size, and 0.02 eV at most). The search can miss a lower path or form. Of 53 routes that a test searched again, twice as hard and with other potentials, 4 ended with a saddle or a resting form over 0.1 eV lower, and 2 with one that much higher, by up to 23% of the barrier. ", "host": {"name": "ZrC", "structure": "rock salt", "space_group": "Fm-3m (225)", "r²SCAN lattice constants, Å": [4.712, 4.712, 4.712], "r²SCAN bulk modulus, GPa": 230, "supercell": "128 sites, at least 13.33 Å from their images", "formation energy, eV per atom": {"r²SCAN": -1.06, "PBEsol": -0.93, "RPBE": -0.92, "optB86b-vdW": -0.99}, "r²SCAN mean Bader charges, e": {"Zr": 2.0, "C": -2.0}, "r²SCAN chemical potentials, in eV from the pure elements'": {"Zr-rich (where C vacancies cost nothing)": {"Zr": -0.98, "C": -1.14}, "C-rich": {"Zr": -2.13, "C": 0.0}}}, "values": {"migration barrier, eV": {"r²SCAN": 1.53, "PBEsol": 1.55, "RPBE": 1.42, "optB86b-vdW": 1.48}, "solution energy, eV": {"r²SCAN": 5.52, "PBEsol": 5.69, "RPBE": 5.74, "optB86b-vdW": 5.75}, "highest saddle over the guest's own element, eV": {"r²SCAN": 7.05, "PBEsol": 7.23, "RPBE": 7.16, "optB86b-vdW": 7.23}, "directions": "That barrier is for travel in all three dimensions.", "agreement": "r²SCAN, PBEsol, RPBE and optB86b-vdW put the migration barrier from 1.42 to 1.55 eV, a spread of 8% of r²SCAN's value."}, "rates": {"about": "Each is log₁₀ of a rate in s⁻¹, as ν exp(−E/kT) with that functional's energy. ν is 4.5 THz, the frequency in a sine-shaped well of the limiting hop's r²SCAN height, length and mass. That leaves out the entropy and the number of equivalent hops, which can add two or more decades, and an error of 0.1 eV is 0.75 decades at 400 °C.", "one interstitial's passages over the highest saddle": {"100 °C": {"r²SCAN": -7.9, "PBEsol": -8.2, "RPBE": -6.5, "optB86b-vdW": -7.3}, "400 °C": {"r²SCAN": 1.2, "PBEsol": 1.1, "RPBE": 2.0, "optB86b-vdW": 1.6}, "800 °C": {"r²SCAN": 5.5, "PBEsol": 5.4, "RPBE": 6.0, "optB86b-vdW": 5.7}}}, "the lowest form, in r²SCAN": {"form": "The guest lies off the sites, 2.03 Å from the nearest.", "guest's nearest atoms' distances, Å": {"C": [2.05, 2.06, 2.06, 2.06], "Zr": [2.35, 2.35, 2.35, 2.35]}, "guest's Bader charge, e": 0.42, "guest's Bader volume, Å³": 8.8, "guest's moment, μB": 0.0, "relaxation volume, Å³": 17.3, "atoms around the guest (x y z from it, Å)": "C 1.18 1.18 -1.19; C -1.19 1.18 1.18; C 1.18 -1.19 1.18; C -1.19 -1.19 -1.19; Zr 1.36 1.36 1.36; Zr -1.36 1.35 -1.36; Zr 1.35 -1.36 -1.36; Zr -1.36 -1.36 1.35"}, "the highest saddle, in r²SCAN": {"on a hop in which": "the guest moves 2.34 Å", "guest's nearest atoms' distances, Å": {"C": [1.86, 1.86], "Zr": [2.23, 2.23]}, "guest's Bader charge, e": 0.31, "guest's Bader volume, Å³": 10.1, "guest's moment, μB": 0.0, "relaxation volume, Å³": 19.5, "atoms around the guest (x y z from it, Å)": "C 1.32 0.00 -1.32; C -1.32 0.00 1.32; Zr 1.57 0.00 1.58; Zr -1.58 0.00 -1.57; Zr 1.18 -2.32 -1.19; Zr 1.19 2.32 -1.18; Zr -1.19 -2.32 1.19; Zr -1.19 2.32 1.19; C 1.21 2.31 1.22; C -1.22 -2.31 -1.22; C 1.22 -2.31 1.22; C -1.22 2.31 -1.22"}, "path": {"about": "Energies here are r²SCAN's with the quicker settings, over form A, which is the lowest with the final ones. These hops can be repeated without end, and each round advances the guest by 1.67 Å along [0 1 1] on average.", "forms": {"A": {"energy, eV": 0.0, "form": "The guest lies off the sites, 2.03 Å from the nearest."}}, "hops": [{"from": "A", "to": "A", "in which": "the guest moves 2.34 Å", "top, eV": 1.53}]}, "run_times": ["r²SCAN relaxation of the perfect supercell, in our DFT code (128 atoms): 56 s on 16 vCPUs (AMD EPYC).", "r²SCAN single points at the full cutoff, on the fine mesh with a search for lower electronic states, and on the coarse mesh, in our DFT code (128 atoms): 667 s on 16 vCPUs (AMD EPYC).", "single points in PBEsol, RPBE, optB86b-vdW, in our DFT code (128 atoms): 83 s on 8 vCPUs (AMD EPYC).", "relaxations of a reference crystal or molecule in each functional, in our DFT code, 8 runs (2 to 8 atoms): 4 to 13 s each on 8 vCPUs (AMD EPYC).", "a search for forms and paths with the learned potential PET-OMat-S 1.0, which only proposes structures (129 atoms): 444 s on 8 vCPUs (Intel Xeon).", "a stretch of the search for the lowest path, which is many r²SCAN relaxations and elastic bands, in our DFT code (129 atoms): 56 s on one H100.", "r²SCAN single points at the full cutoff, on the fine mesh with a search for lower electronic states, and on the coarse mesh, in our DFT code, 2 runs (129 atoms): 27 to 30 s each on one H100.", "single points in PBEsol, RPBE, optB86b-vdW, in our DFT code (129 atoms): 15 s on one H100."]}